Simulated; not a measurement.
{"material": "I4/mmm Ba₂ZrS₄(001) on R-3c Al₂O₃(01-12)", "family": "junctions of semiconductors and insulators", "design": {"substrate": "Al2O3", "film": "Ba2ZrS4", "fit": 1}, "method": "One abrupt interface between two stoichiometric slabs in vacuum, at 0 K, with the film strained to the substrate. Indices are on the axes of each space group's standard setting. Each crystal was relaxed beforehand in r²SCAN+rVV10 in VASP. The learned potential PET-MAD ranked its faces and endings, and with D3 chose the arrangement, and but for magnetic metals and some other magnets set the film's thinning and inner displacements and each slab's far face, which DFT holds as they are. r²SCAN+rVV10 in our DFT code (PAW, 480 eV, dipole correction) relaxed up to 6 Å on each side of the interface, and the same atoms of each slab alone, for up to three pairs of endings. The values are those of the pair with the highest work of separation less the cost of its two cuts, which is the potential's less what the bare slabs gain in DFT. Band edges are those of the unstrained bulk crystals in HSE06, plus any spin–orbit shift from r²SCAN in VASP, lined up by the atoms' potentials in each slab's middle, and followed to the interface along any field there.", "check_against_measurements": {"summary": "The valence offsets were compared with published measurements on 103 pairs, whatever face was measured, and the conduction offsets on 40, many of them derived from measured gaps. They were 0.91 and 0.93 eV off (root mean square). Half of the valence offsets were within 0.38 eV, but 19 missed by over 1 eV, and the worst by 3.9 eV. Sorted afterwards, those with a face that is said to be made neutral by a partly filled plane, or with a warning of a field, did no better than predicting no change, and those with a gap of over 6 eV were about 1.2 eV off. The work and the dipole are unchecked. About a fifth of the library was added after this comparison: most of its magnets, ordered alloys and semimetals, every crystal of over 24 atoms, and those with Pr, Nd or a noble gas.", "properties": {"valence offset": {"bar": "missed, with a mean error in a change of 0.92 eV, against a bar of 0.35 and 1.76 for predicting no change", "least_change_taken_as_resolved": "0.95 eV"}, "conduction offset": {"bar": "missed, with a mean error in a change of 0.70 eV, against a bar of 0.35 and 1.42 for predicting no change", "least_change_taken_as_resolved": "0.95 eV"}}}, "known_limit": "Our DFT code often warns that a k-mesh, which is shifted off Γ, lacks the crystal's symmetry. For 107 bulk crystals with that warning, the HSE06 gaps were within 0.1 eV of VASP's. Its effect on the slabs is untested.", "warnings": ["Nothing tests how far the two crystals would react in time, or whether this interface could be grown. Other faces, endings or oxygen contents can give very different values."], "substrate": {"formula": "Al2O3", "space_group": "R-3c", "lattice_lengths_A": [4.749, 4.749, 12.952], "face": "(01-12)", "cells_in_the_ending": 1, "outer_planes_before_relaxing": "O₂, Al₂ at 0.4 Å, O₂ at 1.1 Å, Al₂ at 1.8 Å", "on_the_relaxed_bare_face": "each element's outermost atom lies at a depth of 0.0 Å for O and 0.4 Å for Al", "hse06_gap_eV": 8.2, "r2scan_rvv10_gap_without_spin_orbit_coupling_eV": 7.18, "spin_orbit_coupling_included": false, "bare_ionisation_energy_eV": 8.26, "bare_electron_affinity_eV": 0.06}, "film": {"formula": "Ba2ZrS4", "space_group": "I4/mmm", "lattice_lengths_A": [4.958, 4.958, 15.764], "face": "(001)", "cells_in_the_ending": 1, "outer_planes_before_relaxing": "S, Ba at 0.3 Å, ZrS₂ at 2.6 Å", "on_the_relaxed_bare_face": "each element's outermost atom lies at a depth of 0.0 Å for S, 0.4 Å for Ba and 2.5 Å for Zr", "note": "The lattice lengths are the unstrained crystal's, and the bare levels the strained film's.", "hse06_gap_eV": 1.36, "r2scan_rvv10_gap_without_spin_orbit_coupling_eV": 0.9, "spin_orbit_coupling_included": true, "bare_ionisation_energy_eV": 4.91, "bare_electron_affinity_eV": 3.55}, "fit": "1 cell of Ba₂ZrS₄(001) on 1 of Al₂O₃(01-12), with [100] along [2-1-10], in 24.3 Å² and 71 atoms; the film is strained by +3.1% and −4.2% in the plane and +0.6% along its normal", "values": {"valence_offset_eV": 2.21, "conduction_offset_eV": -4.63, "work_of_separation_J_per_m2": 1.1, "shortest_distance_across_A": 2.48, "interface_dipole_eV": -1.14, "alignment": "straddling (type I), with the lower conduction edge in Ba₂ZrS₄ and the higher valence edge in Ba₂ZrS₄"}, "standard_errors": {}, "definitions": {"valence_offset_eV": "The film's valence edge less the substrate's.", "conduction_offset_eV": "The film's conduction edge less the substrate's.", "work_of_separation_J_per_m2": "The energy to part the interface into two relaxed slabs, with the film still strained.", "shortest_distance_across_A": "The shortest distance between an atom of the substrate and one of the film.", "interface_dipole_eV": "How far joining raises the film's levels against the substrate's, from where a common vacuum level puts them."}, "search": ["the learned potential PET-MAD, with D3's dispersion, relaxed 32 placings, and has a work of separation of 1.15 J/m² for this one", "Al₂O₃ ends, before relaxing and in one cell of its face, in O₂, Al₂ at 0.4 Å, O₂ at 1.1 Å, Al₂ at 1.8 Å", "Ba₂ZrS₄ ends, before relaxing and in one cell of its face, in S, Ba at 0.3 Å, ZrS₂ at 2.6 Å"], "other_endings": [], "bonding": "shortest distance across 2.48 Å (S–Al, the film's atom first); contacts within 1.17 times their covalent radii and 0.7 Å of both atoms' shortest: S–Al 4.1 per nm² at 2.48 Å, Ba–O 8.2 per nm² at 2.69–2.89 Å, Ba–Al 4.1 per nm² at 3.22 Å", "structure": {"cell_A": [[4.749, 0.0, 0.0], [0.0, 5.115, 0.0], [0.0, 0.0, 53.76]], "symbols": "O O Al Al O O Al Al O O O O Al Al O O Al Al O O O O Al Al O O Al Al O O O O Al Al O O Al Al O O O O Al Al O O Al Al O O S Ba Zr S S Ba S S Ba Zr S S Ba S S Ba Zr S S Ba S", "substrate_atoms": 50, "positions_from_the_learned_potential_A": [[3.14, 1.02, 7.36], [3.98, 3.57, 7.37], [4.61, 0.12, 7.77], [2.51, 2.68, 7.77], [1.44, 4.15, 8.28], [0.93, 1.6, 8.28], [2.36, 0.47, 9.05], [0.02, 3.03, 9.05], [4.01, 4.85, 9.5], [3.11, 2.29, 9.5], [0.74, 3.12, 10.78], [1.64, 0.56, 10.78], [2.38, 2.35, 11.17], [4.75, 4.91, 11.17], [3.83, 1.23, 11.87], [3.29, 3.79, 11.87], [0.0, 2.68, 12.58], [2.37, 0.12, 12.58], [1.65, 1.91, 12.94], [0.73, 4.47, 12.94], [3.1, 0.21, 14.28], [4.02, 2.76, 14.28], [4.75, 4.55, 14.64], [2.37, 2.0, 14.64], [1.45, 3.44, 15.35], [0.92, 0.88, 15.35], [2.37, 4.88, 16.05], [0.0, 2.32, 16.05], [4.02, 4.11, 16.41], [3.1, 1.56, 16.41], [0.73, 2.41, 17.75], [1.65, 4.97, 17.75], [2.37, 1.64, 18.11], [4.75, 4.2, 18.11], [3.83, 0.53, 18.79], [3.29, 3.09, 18.8], [4.75, 1.96, 19.54], [2.37, 4.53, 19.5], [1.65, 1.2, 19.91], [0.74, 3.75, 19.89], [3.12, 4.59, 21.15], [4.02, 2.04, 21.22], [4.75, 3.8, 21.61], [2.39, 1.31, 21.63], [1.43, 2.72, 22.38], [0.93, 0.14, 22.37], [2.45, 4.19, 22.78], [4.7, 1.63, 23.17], [3.91, 3.33, 23.34], [3.15, 0.7, 23.33], [1.0, 1.72, 46.4], [3.38, 4.27, 45.97], [1.0, 1.72, 43.85], [1.01, 4.27, 43.83], [3.38, 1.71, 43.77], [3.38, 4.28, 41.55], [1.0, 1.72, 41.22], [3.38, 4.28, 38.48], [1.01, 1.72, 38.15], [3.38, 4.28, 35.89], [3.38, 1.72, 35.89], [1.0, 4.28, 35.89], [1.01, 1.72, 33.63], [3.38, 4.28, 33.3], [1.0, 1.72, 30.55], [3.38, 4.28, 30.22], [1.02, 1.69, 27.99], [1.06, 4.29, 27.99], [3.38, 1.82, 27.97], [3.57, 4.36, 25.8], [0.91, 1.66, 25.39]], "relaxed_positions_A": [[3.14, 1.02, 7.36], [3.98, 3.57, 7.37], [4.61, 0.12, 7.77], [2.51, 2.68, 7.77], [1.44, 4.15, 8.28], [0.93, 1.6, 8.28], [2.36, 0.47, 9.05], [0.02, 3.03, 9.05], [4.01, 4.85, 9.5], [3.11, 2.29, 9.5], [0.74, 3.12, 10.78], [1.64, 0.56, 10.78], [2.38, 2.35, 11.17], [4.75, 4.91, 11.17], [3.83, 1.23, 11.87], [3.29, 3.79, 11.87], [0.0, 2.68, 12.58], [2.37, 0.12, 12.58], [1.65, 1.91, 12.94], [0.73, 4.47, 12.94], [3.1, 0.21, 14.28], [4.02, 2.76, 14.28], [4.75, 4.55, 14.64], [2.37, 2.0, 14.64], [1.45, 3.44, 15.35], [0.92, 0.88, 15.35], [2.37, 4.88, 16.05], [0.0, 2.32, 16.05], [4.02, 4.11, 16.41], [3.1, 1.56, 16.41], [0.73, 2.41, 17.75], [1.65, 4.97, 17.75], [2.37, 1.64, 18.11], [4.75, 4.2, 18.11], [3.83, 0.53, 18.8], [3.3, 3.08, 18.81], [4.75, 1.96, 19.53], [2.37, 4.53, 19.5], [1.65, 1.2, 19.91], [0.74, 3.75, 19.9], [3.12, 4.59, 21.15], [4.03, 2.04, 21.22], [4.75, 3.81, 21.61], [2.39, 1.3, 21.63], [1.43, 2.72, 22.37], [0.93, 0.14, 22.38], [2.45, 4.19, 22.79], [4.69, 1.63, 23.13], [3.92, 3.33, 23.35], [3.16, 0.7, 23.33], [1.02, 1.74, 46.44], [3.4, 4.3, 46.01], [1.02, 1.74, 43.89], [1.02, 4.3, 43.87], [3.39, 1.73, 43.81], [3.4, 4.3, 41.59], [1.02, 1.74, 41.26], [3.39, 4.3, 38.52], [1.02, 1.74, 38.19], [3.39, 4.3, 35.93], [3.4, 1.74, 35.93], [1.02, 4.3, 35.93], [1.02, 1.74, 33.67], [3.39, 4.3, 33.34], [1.02, 1.74, 30.59], [3.4, 4.3, 30.26], [1.04, 1.73, 28.0], [1.08, 4.32, 28.02], [3.41, 1.83, 28.05], [3.58, 4.38, 25.8], [0.93, 1.69, 25.41]], "largest_force_eV_per_A": 0.038}, "run_times": ["structure search with the learned potential PET-MAD and D3 (71 atoms): 259 s on 16 vCPUs (AMD EPYC).", "r²SCAN+rVV10 potentials and edges of a bulk crystal in our DFT code, 2 runs (7 to 10 atoms): 7 to 8 s each on 16 vCPUs (AMD EPYC).", "HSE06 band edges of a bulk crystal in our DFT code, 2 runs (7 to 10 atoms): 10 to 20 s each on 16 vCPUs (AMD EPYC, Intel Xeon).", "r²SCAN+rVV10 relaxation of a slab in our DFT code, 3 runs (21 to 71 atoms): 18 to 228 s each on 16 vCPUs (AMD EPYC, Intel Xeon).", "r²SCAN+rVV10 single point of a slab in our DFT code, 3 runs (21 to 71 atoms): 10 to 51 s each on 16 vCPUs (AMD EPYC)."]}